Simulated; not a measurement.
{"formula": "Fr2Al2As2O7", "space_group": "Imm2", "property": "effective masses", "method": {"name": "r²SCAN without spin–orbit coupling or phonons, as the bare bands' conductivity masses, averaged over each edge's carriers at 300 K", "program": "The DFT code and BoltzTraP2 26.3.1"}, "notes": ["A carrier's mass is the harmonic mean over directions.", "The distance to the next band is the least at one k-point, among the states within 0.1 eV of the edge.", "Coordinates of k are in the reciprocal axes of the conventional cell.", "The remaining notes are on the crystal's structure and ground state.", "Nearly all the compounds of Fr from which the hull is built are copies of like elements' compounds, so a missing competing phase is likelier than usual.", "The gap in r²SCAN is typically 20 to 30% too narrow, by our tests."], "caution": "Some of these results are doubtful; see the notes after them.", "values": {"electron_mass_mₑ": 0.88, "electron_masses_by_direction_mₑ": {"along a": 0.51, "along b": 1.3, "along c": 1.4}, "electron_density_of_states_mass_mₑ": 1.5, "effective_density_of_conduction_states_at_300_K_per_cm3": 4.6e+19, "conduction_bottom_at": "near k = (0, 0, 0.73)", "distance_to_the_next_conduction_band_eV": 0.99, "hole_mass_mₑ": 6.4, "hole_masses_by_direction_mₑ": {"along b": 3.4, "along a": 6.8, "along c": 29}, "hole_density_of_states_mass_mₑ": 13, "effective_density_of_valence_states_at_300_K_per_cm3": 1.2e+21, "valence_top_at": "zone-boundary point k = (0.5, 0, 0.5)", "distance_to_the_next_valence_band_eV": 0.39}, "structure": {"cell": {"a": 5.505, "b": 10.212, "c": 8.923}, "sites": [["Fr", "2a", 0, 0, 0], ["Fr", "2b", 0, 0.5, 0.1423], ["Al", "4d", 0, 0.161, 0.4071], ["As", "4d", 0, 0.301, 0.7262], ["O", "2a", 0, 0, 0.3496], ["O", "4d", 0, 0.1648, 0.6054], ["O", "8e", 0.2429, 0.251, 0.8428]], "relaxed_in": "r²SCAN", "starting_structure": "a guess, made by putting other elements into another crystal's structure, with its cell estimated from like compounds, by learned potentials and a fit to DFT's volumes"}, "ground_state": {"method": "r²SCAN", "program": "dft", "energy_above_hull_meV_per_atom": 0, "magnetic_order": "none"}, "notes_on_the_results": {"on_the_method": {"known_error": "We have no test on bands as narrow as its holes', whose masses depend strongly on the functional, and whose real carriers often hop as small polarons, while in our tests the electrons' masses of 12 semiconductors were 8% off HSE06's."}}, "run_times": {"this_property": ["r²SCAN single point with band energies, 2 runs (13 atoms, 45 k-points): 25 s (bands at 1 k-point) and 45 s (bands at 51 k-points) on 4 vCPUs (Intel Xeon).", "r²SCAN single point with band energies, 4 runs (13 atoms, 45 k-points): from 36 s (bands at 244 k-points) to 69 s (bands at 320 k-points) on 16 vCPUs, summing to 3.4 min.", "BoltzTraP2, band interpolation and Boltzmann transport (13 atoms, 3 bands, 544 irreducible k-points): 4 s on 4 vCPUs (AMD EPYC).", "Together these used 60 vCPU-minutes."]}}